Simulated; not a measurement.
{"series": "Thermal ALD on Co(0001) with SiH(CH3)3", "what_changes": "the metal's precursor", "about": "These values are gathered from the members' own records, and the series may have further members that aren't given here. A pair of members is compared in the methods that have both. The methods disagree on it if two put it in opposite orders, each by more than any stated margin, and it's otherwise too close to tell if one is within that margin. Signs are counted likewise. A percentage is null where the mean size is within the margin. Agreement between methods doesn't show that they're right.", "quantities": [{"quantity": "the lowest temperature at which one dose of the precursor by itself leaves a C atom a nm² in broken ligands, in K", "methods_and_checks": ["Our own mean-field simulations of thermal ALD on one face of the film, every 25 °C from 50 to 650 °C, with rate constants from plane-wave DFT: rev-vdW-DF2's structures and vibrations, and each functional's single points. Doses are 10 Pa of the precursor for 2 s and 100 Pa of each co-reactant for 10 s. optB88-vdW is close kin to rev-vdW-DF2, and RPBE has no dispersion, which can give a molecule a false barrier to landing. The model has only the film's own surface and buries free carbon only where a quantity says so, so it can miss the decomposition that ends a real window. It assumes that by-products never return, so that an uphill cycle can run, that a dose of Si or B limits itself, and that just one layer of a compound film can react in a cycle, and mixes freely. It also assumes that H and a co-reactant's own species don't crowd the precursor's, though in DFT's layers they do. Many windows rest on that, so a note gives rev-vdW-DF2's value with shared crowding where it differs. Each cycle has its own list of steps, whose choice can change a carbon-bearing precursor's growth hundreds of times, and decide whether there is any. A full layer can jam, since a step's products need their whole size in it, which can give a false lack of growth. Growth can be very sensitive to those sizes: making one residue 7% smaller cut one cycle's a hundredfold, and giving fragments that differ only in H their own sizes, in place of one, moved some onsets by over 200 K, in several functionals alike. Growth counts as the film's where it's near its composition, the precursor doesn't go on depositing with its residues, and no one foreign solid stays favoured, with over one atom a nm² of its foreign elements on the face, through all the doses (in unlimited growth, the precursor's) of the last cycle, or of most of the last ones where they swing. One usually is after some dose, so a real film may be impure. Growth doesn't count as self-limited where a longer dose of the precursor, or of a co-reactant with Al or Zn, was found to raise the deposit steeply, to several layers. All four functionals put every checked deposition from a halide, a carbonyl or RuO4 too far uphill, by about half of its enthalpy's mean size, so a lack of growth, or etching, may be false even where they agree. This model missed our pass mark against published processes (70% of each outcome right, and temperatures within 50 K, better than guessing their median and 75% in order). So did an earlier version, whose cases guided its changes. It ran at its own doses, on flat faces, and is fitted to no case, but wasn't built blind to any. Growth counted, self-limited or not, at any temperature that the paper tried, unless one foreign solid stayed favoured. The figures are rev-vdW-DF2's. Its new cases are too few for a pass. Of 6 processes that grew the metal, it grew it in 3, but all of those are just old cases with one more dose. In 6 that grew an oxide or a nitride, it grew no metal, but nothing else either. For 7 precursors, its temperatures of decomposition were a mean 219 K from the published ones (42% of the absolute temperature; +162 K with its sign), or 120 K (23%; +40 K) if their carbon can become graphite, against 85 K for guessing their median. Many of the published ones are only upper bounds, and one is disputed. On the old cases, which are no test of the changes, it grew the metal in 19 of the 24 that did (RPBE in 4, and rev-vdW-DF2 in 2 if every adsorbate crowds every other), and wrongly in 3 of the 11 that didn't. It was off by 78 K (16%; +58 K) in 18 lowest reported temperatures of growth, against 47 K for guessing, and by 267 K (50%; +255 K) in 8 of decomposition, or 126 K (24%; +37 K) with graphite, against 86 K. Temperatures outside 50 to 650 °C count as those ends, and without graphite 9 of the 15 precursors didn't decompose below 650 °C. Most of the processes that grew the metal burn the ligands of Ru, Rh or Ir, and none confirms the model's growth from a chloride, or of a silicide or an aluminide. The model also missed our pass mark on published processes for Co, Cu, Ni, Pt, W and four nitrides, with no silicide or aluminide among them. They were listed beforehand, but the model was then changed after runs on closely related cycles, and a few weren't calculated. In rev-vdW-DF2 it grew the metal in 13 of 15 that did (7 if every adsorbate crowds every other, and 4 in RPBE), though two of those were only a Cu precursor's own decomposition. The count stayed at 13 until more of nitrogen's steps were added, which made it 14, but that came after these results had been seen, so the gain is no test. It grew the metal in just 2 of 12 more that had been set aside as poorer tests. It grew a conducting nitride in 2 of 10 that did, and only from 450 °C. Of 28 that gave an oxide, another nitride or nothing, it wrongly grew the conductor in 11 (4 with that crowding), and nothing in 14. With O₂ or O₃ as the only co-reactant, all 12 processes of Co, Cu, Ni and W really gave oxides, but it gave the metal in 7. It was off by a mean 122 K (23% of the absolute temperature; +89 K with its sign) in 11 lowest reported temperatures of growth, most of all on the nitrides, against 79 K for guessing their median. In 11 temperatures of decomposition, many only bounds and none on Cu or Ni, it was off by 264 K (51%; +264 K), or 135 K (26%; +84 K) with graphite, against 66 K. Those figures count as 650 °C the 2 that didn't grow below that, and the 7 that didn't decompose (1 with graphite)."], "members": [{"member": "Co(Me-amd)2", "note": "None up to 923 K in RPBE. Perhaps lower in rev-vdW-DF2, r²SCAN+rVV10 and optB88-vdW. The precursor's carbon has no sink in the model's main runs, so any that stays shuts the face, and limits the growth by assumption. A lack of deposition by the precursor alone, or a window's upper end, is therefore no sign that it's stable. In the other limit, if its carbon can also become graphite with no barrier, which may be too easy, the precursor alone first goes on depositing at 250 °C in rev-vdW-DF2. Only bare C atoms and chains become graphite, so any other fragments can jam the face, and delay that by over 100 K. Each functional takes free Co(Me-amd)2 at its own lowest spin, with 1 unpaired electron in rev-vdW-DF2, but 3 in r²SCAN+rVV10. On the face they all began from rev-vdW-DF2's spin, so one that favours another may bind it too weakly, by up to several tenths of an eV. Near or below the simulated amounts of C*, DFT's layers rebuild the face or react, so their saturation is unsure, and a real face may go on reacting.", "rev-vdW-DF2": 323.0, "r²SCAN+rVV10": 323.0, "optB88-vdW": 323.0}, {"member": "Co(acac)2", "note": "None up to 923 K in RPBE. Perhaps lower in rev-vdW-DF2, r²SCAN+rVV10 and optB88-vdW. With no Hubbard U, rev-vdW-DF2 forms CoO from its elements with a static energy of -1.58 eV, 32% less in size than r²SCAN+rVV10's -2.33, so it may miss an oxide. The precursor's carbon has no sink in the model's main runs, so any that stays shuts the face, and limits the growth by assumption. A lack of deposition by the precursor alone, or a window's upper end, is therefore no sign that it's stable. In the other limit, if its carbon can also become graphite with no barrier, which may be too easy, the precursor alone first goes on depositing at 150 °C in rev-vdW-DF2. Only bare C atoms and chains become graphite, so any other fragments can jam the face, and delay that by over 100 K. Each functional takes free Co(acac)2 at its own lowest spin, with 1 unpaired electron in rev-vdW-DF2, but 3 in r²SCAN+rVV10. On the face they all began from rev-vdW-DF2's spin, so one that favours another may bind it too weakly, by up to several tenths of an eV. Near or below the simulated amounts of C*, DFT's layers rebuild the face or react, so their saturation is unsure, and a real face may go on reacting.", "rev-vdW-DF2": 323.0, "r²SCAN+rVV10": 323.0, "optB88-vdW": 323.0}, {"member": "Co(acac)3", "note": "None up to 923 K in RPBE. Perhaps lower in rev-vdW-DF2, r²SCAN+rVV10 and optB88-vdW. With no Hubbard U, rev-vdW-DF2 forms CoO from its elements with a static energy of -1.58 eV, 32% less in size than r²SCAN+rVV10's -2.33, so it may miss an oxide. As the precursor lands, a ligand already lets go of much of its hold on the metal, so its binding includes that, and its first barriers aren't those of the whole molecule. Whether a search finds such a form is partly chance, and can make similar precursors' binding differ by over 2 eV. The precursor's carbon has no sink in the model's main runs, so any that stays shuts the face, and limits the growth by assumption. A lack of deposition by the precursor alone, or a window's upper end, is therefore no sign that it's stable. In the other limit, if its carbon can also become graphite with no barrier, which may be too easy, the precursor alone first goes on depositing at 175 °C in rev-vdW-DF2. Only bare C atoms and chains become graphite, so any other fragments can jam the face, and delay that by over 100 K. Near or below the simulated amounts of C*, DFT's layers rebuild the face or react, so their saturation is unsure, and a real face may go on reacting.", "rev-vdW-DF2": 323.0, "r²SCAN+rVV10": 323.0, "optB88-vdW": 323.0}, {"member": "Co(iPr-amd)2", "note": "None up to 923 K in RPBE. Perhaps lower in rev-vdW-DF2, r²SCAN+rVV10 and optB88-vdW. As the precursor lands, a ligand already lets go of much of its hold on the metal, so its binding includes that, and its first barriers aren't those of the whole molecule. Whether a search finds such a form is partly chance, and can make similar precursors' binding differ by over 2 eV. The precursor's carbon has no sink in the model's main runs, so any that stays shuts the face, and limits the growth by assumption. A lack of deposition by the precursor alone, or a window's upper end, is therefore no sign that it's stable. In the other limit, if its carbon can also become graphite with no barrier, which may be too easy, the precursor alone first goes on depositing at 375 °C in rev-vdW-DF2. Only bare C atoms and chains become graphite, so any other fragments can jam the face, and delay that by over 100 K. Each functional takes free Co(iPr-amd)2 at its own lowest spin, with 1 unpaired electron in rev-vdW-DF2, but 3 in r²SCAN+rVV10 and 3 in RPBE. On the face they all began from rev-vdW-DF2's spin, so one that favours another may bind it too weakly, by up to several tenths of an eV. Near or below the simulated amounts of C*, DFT's layers rebuild the face or react, so their saturation is unsure, and a real face may go on reacting.", "rev-vdW-DF2": 323.0, "r²SCAN+rVV10": 323.0, "optB88-vdW": 323.0}, {"member": "Co(tmeda)Cl2", "note": "None up to 923 K in RPBE. The precursor's carbon has no sink in the model's main runs, so any that stays shuts the face, and limits the growth by assumption. A lack of deposition by the precursor alone, or a window's upper end, is therefore no sign that it's stable. In the other limit, if its carbon can also become graphite with no barrier, which may be too easy, the precursor alone still stops up to 650 °C in rev-vdW-DF2. Other residues, or fragments that don't reach bare C, can still shut the face, so that is no sign of stability either. Near or below the simulated amounts of C*, DFT's layers rebuild the face or react, so their saturation is unsure, and a real face may go on reacting.", "r²SCAN+rVV10": 498.0}]}, {"quantity": "the lowest temperature at which the precursor by itself goes on depositing if its carbon can also become graphite with no barrier, in K", "methods_and_checks": ["Our own mean-field simulations of thermal ALD on one face of the film, every 25 °C from 50 to 650 °C, with rate constants from plane-wave DFT: rev-vdW-DF2's structures and vibrations, and each functional's single points. Doses are 10 Pa of the precursor for 2 s and 100 Pa of each co-reactant for 10 s. optB88-vdW is close kin to rev-vdW-DF2, and RPBE has no dispersion, which can give a molecule a false barrier to landing. The model has only the film's own surface and buries free carbon only where a quantity says so, so it can miss the decomposition that ends a real window. It assumes that by-products never return, so that an uphill cycle can run, that a dose of Si or B limits itself, and that just one layer of a compound film can react in a cycle, and mixes freely. It also assumes that H and a co-reactant's own species don't crowd the precursor's, though in DFT's layers they do. Many windows rest on that, so a note gives rev-vdW-DF2's value with shared crowding where it differs. Each cycle has its own list of steps, whose choice can change a carbon-bearing precursor's growth hundreds of times, and decide whether there is any. A full layer can jam, since a step's products need their whole size in it, which can give a false lack of growth. Growth can be very sensitive to those sizes: making one residue 7% smaller cut one cycle's a hundredfold, and giving fragments that differ only in H their own sizes, in place of one, moved some onsets by over 200 K, in several functionals alike. Growth counts as the film's where it's near its composition, the precursor doesn't go on depositing with its residues, and no one foreign solid stays favoured, with over one atom a nm² of its foreign elements on the face, through all the doses (in unlimited growth, the precursor's) of the last cycle, or of most of the last ones where they swing. One usually is after some dose, so a real film may be impure. Growth doesn't count as self-limited where a longer dose of the precursor, or of a co-reactant with Al or Zn, was found to raise the deposit steeply, to several layers. All four functionals put every checked deposition from a halide, a carbonyl or RuO4 too far uphill, by about half of its enthalpy's mean size, so a lack of growth, or etching, may be false even where they agree. This model missed our pass mark against published processes (70% of each outcome right, and temperatures within 50 K, better than guessing their median and 75% in order). So did an earlier version, whose cases guided its changes. It ran at its own doses, on flat faces, and is fitted to no case, but wasn't built blind to any. Growth counted, self-limited or not, at any temperature that the paper tried, unless one foreign solid stayed favoured. The figures are rev-vdW-DF2's. Its new cases are too few for a pass. Of 6 processes that grew the metal, it grew it in 3, but all of those are just old cases with one more dose. In 6 that grew an oxide or a nitride, it grew no metal, but nothing else either. For 7 precursors, its temperatures of decomposition were a mean 219 K from the published ones (42% of the absolute temperature; +162 K with its sign), or 120 K (23%; +40 K) if their carbon can become graphite, against 85 K for guessing their median. Many of the published ones are only upper bounds, and one is disputed. On the old cases, which are no test of the changes, it grew the metal in 19 of the 24 that did (RPBE in 4, and rev-vdW-DF2 in 2 if every adsorbate crowds every other), and wrongly in 3 of the 11 that didn't. It was off by 78 K (16%; +58 K) in 18 lowest reported temperatures of growth, against 47 K for guessing, and by 267 K (50%; +255 K) in 8 of decomposition, or 126 K (24%; +37 K) with graphite, against 86 K. Temperatures outside 50 to 650 °C count as those ends, and without graphite 9 of the 15 precursors didn't decompose below 650 °C. Most of the processes that grew the metal burn the ligands of Ru, Rh or Ir, and none confirms the model's growth from a chloride, or of a silicide or an aluminide. The model also missed our pass mark on published processes for Co, Cu, Ni, Pt, W and four nitrides, with no silicide or aluminide among them. They were listed beforehand, but the model was then changed after runs on closely related cycles, and a few weren't calculated. In rev-vdW-DF2 it grew the metal in 13 of 15 that did (7 if every adsorbate crowds every other, and 4 in RPBE), though two of those were only a Cu precursor's own decomposition. The count stayed at 13 until more of nitrogen's steps were added, which made it 14, but that came after these results had been seen, so the gain is no test. It grew the metal in just 2 of 12 more that had been set aside as poorer tests. It grew a conducting nitride in 2 of 10 that did, and only from 450 °C. Of 28 that gave an oxide, another nitride or nothing, it wrongly grew the conductor in 11 (4 with that crowding), and nothing in 14. With O₂ or O₃ as the only co-reactant, all 12 processes of Co, Cu, Ni and W really gave oxides, but it gave the metal in 7. It was off by a mean 122 K (23% of the absolute temperature; +89 K with its sign) in 11 lowest reported temperatures of growth, most of all on the nitrides, against 79 K for guessing their median. In 11 temperatures of decomposition, many only bounds and none on Cu or Ni, it was off by 264 K (51%; +264 K), or 135 K (26%; +84 K) with graphite, against 66 K. Those figures count as 650 °C the 2 that didn't grow below that, and the 7 that didn't decompose (1 with graphite)."], "members": [{"member": "Co(Me-amd)2", "note": "No temperature can be given in RPBE. The precursor's carbon has no sink in the model's main runs, so any that stays shuts the face, and limits the growth by assumption. A lack of deposition by the precursor alone, or a window's upper end, is therefore no sign that it's stable. In the other limit, if its carbon can also become graphite with no barrier, which may be too easy, the precursor alone first goes on depositing at 250 °C in rev-vdW-DF2. Only bare C atoms and chains become graphite, so any other fragments can jam the face, and delay that by over 100 K. Each functional takes free Co(Me-amd)2 at its own lowest spin, with 1 unpaired electron in rev-vdW-DF2, but 3 in r²SCAN+rVV10. On the face they all began from rev-vdW-DF2's spin, so one that favours another may bind it too weakly, by up to several tenths of an eV. Near or below the simulated amounts of C*, DFT's layers rebuild the face or react, so their saturation is unsure, and a real face may go on reacting.", "rev-vdW-DF2": 523.0, "r²SCAN+rVV10": 573.0, "optB88-vdW": 548.0}, {"member": "Co(acac)2", "note": "No temperature can be given in RPBE. With no Hubbard U, rev-vdW-DF2 forms CoO from its elements with a static energy of -1.58 eV, 32% less in size than r²SCAN+rVV10's -2.33, so it may miss an oxide. The precursor's carbon has no sink in the model's main runs, so any that stays shuts the face, and limits the growth by assumption. A lack of deposition by the precursor alone, or a window's upper end, is therefore no sign that it's stable. In the other limit, if its carbon can also become graphite with no barrier, which may be too easy, the precursor alone first goes on depositing at 150 °C in rev-vdW-DF2. Only bare C atoms and chains become graphite, so any other fragments can jam the face, and delay that by over 100 K. Each functional takes free Co(acac)2 at its own lowest spin, with 1 unpaired electron in rev-vdW-DF2, but 3 in r²SCAN+rVV10. On the face they all began from rev-vdW-DF2's spin, so one that favours another may bind it too weakly, by up to several tenths of an eV. Near or below the simulated amounts of C*, DFT's layers rebuild the face or react, so their saturation is unsure, and a real face may go on reacting.", "rev-vdW-DF2": 423.0, "optB88-vdW": 423.0}, {"member": "Co(acac)3", "note": "No temperature can be given in RPBE. With no Hubbard U, rev-vdW-DF2 forms CoO from its elements with a static energy of -1.58 eV, 32% less in size than r²SCAN+rVV10's -2.33, so it may miss an oxide. As the precursor lands, a ligand already lets go of much of its hold on the metal, so its binding includes that, and its first barriers aren't those of the whole molecule. Whether a search finds such a form is partly chance, and can make similar precursors' binding differ by over 2 eV. The precursor's carbon has no sink in the model's main runs, so any that stays shuts the face, and limits the growth by assumption. A lack of deposition by the precursor alone, or a window's upper end, is therefore no sign that it's stable. In the other limit, if its carbon can also become graphite with no barrier, which may be too easy, the precursor alone first goes on depositing at 175 °C in rev-vdW-DF2. Only bare C atoms and chains become graphite, so any other fragments can jam the face, and delay that by over 100 K. Near or below the simulated amounts of C*, DFT's layers rebuild the face or react, so their saturation is unsure, and a real face may go on reacting.", "rev-vdW-DF2": 448.0, "optB88-vdW": 423.0}, {"member": "Co(iPr-amd)2", "note": "No temperature can be given in RPBE. As the precursor lands, a ligand already lets go of much of its hold on the metal, so its binding includes that, and its first barriers aren't those of the whole molecule. Whether a search finds such a form is partly chance, and can make similar precursors' binding differ by over 2 eV. The precursor's carbon has no sink in the model's main runs, so any that stays shuts the face, and limits the growth by assumption. A lack of deposition by the precursor alone, or a window's upper end, is therefore no sign that it's stable. In the other limit, if its carbon can also become graphite with no barrier, which may be too easy, the precursor alone first goes on depositing at 375 °C in rev-vdW-DF2. Only bare C atoms and chains become graphite, so any other fragments can jam the face, and delay that by over 100 K. Each functional takes free Co(iPr-amd)2 at its own lowest spin, with 1 unpaired electron in rev-vdW-DF2, but 3 in r²SCAN+rVV10 and 3 in RPBE. On the face they all began from rev-vdW-DF2's spin, so one that favours another may bind it too weakly, by up to several tenths of an eV. Near or below the simulated amounts of C*, DFT's layers rebuild the face or react, so their saturation is unsure, and a real face may go on reacting.", "rev-vdW-DF2": 648.0, "optB88-vdW": 648.0}, {"member": "Co(tmeda)Cl2", "note": "No temperature can be given in rev-vdW-DF2, r²SCAN+rVV10, optB88-vdW and RPBE. The precursor's carbon has no sink in the model's main runs, so any that stays shuts the face, and limits the growth by assumption. A lack of deposition by the precursor alone, or a window's upper end, is therefore no sign that it's stable. In the other limit, if its carbon can also become graphite with no barrier, which may be too easy, the precursor alone still stops up to 650 °C in rev-vdW-DF2. Other residues, or fragments that don't reach bare C, can still shut the face, so that is no sign of stability either. Near or below the simulated amounts of C*, DFT's layers rebuild the face or react, so their saturation is unsure, and a real face may go on reacting."}]}, {"quantity": "the width of the film's window of self-limited growth up to 400 °C, in K (25 for each temperature in it)", "methods_and_checks": ["Our own mean-field simulations of thermal ALD on one face of the film, every 25 °C from 50 to 650 °C, with rate constants from plane-wave DFT: rev-vdW-DF2's structures and vibrations, and each functional's single points. Doses are 10 Pa of the precursor for 2 s and 100 Pa of each co-reactant for 10 s. optB88-vdW is close kin to rev-vdW-DF2, and RPBE has no dispersion, which can give a molecule a false barrier to landing. The model has only the film's own surface and buries free carbon only where a quantity says so, so it can miss the decomposition that ends a real window. It assumes that by-products never return, so that an uphill cycle can run, that a dose of Si or B limits itself, and that just one layer of a compound film can react in a cycle, and mixes freely. It also assumes that H and a co-reactant's own species don't crowd the precursor's, though in DFT's layers they do. Many windows rest on that, so a note gives rev-vdW-DF2's value with shared crowding where it differs. Each cycle has its own list of steps, whose choice can change a carbon-bearing precursor's growth hundreds of times, and decide whether there is any. A full layer can jam, since a step's products need their whole size in it, which can give a false lack of growth. Growth can be very sensitive to those sizes: making one residue 7% smaller cut one cycle's a hundredfold, and giving fragments that differ only in H their own sizes, in place of one, moved some onsets by over 200 K, in several functionals alike. Growth counts as the film's where it's near its composition, the precursor doesn't go on depositing with its residues, and no one foreign solid stays favoured, with over one atom a nm² of its foreign elements on the face, through all the doses (in unlimited growth, the precursor's) of the last cycle, or of most of the last ones where they swing. One usually is after some dose, so a real film may be impure. Growth doesn't count as self-limited where a longer dose of the precursor, or of a co-reactant with Al or Zn, was found to raise the deposit steeply, to several layers. All four functionals put every checked deposition from a halide, a carbonyl or RuO4 too far uphill, by about half of its enthalpy's mean size, so a lack of growth, or etching, may be false even where they agree. This model missed our pass mark against published processes (70% of each outcome right, and temperatures within 50 K, better than guessing their median and 75% in order). So did an earlier version, whose cases guided its changes. It ran at its own doses, on flat faces, and is fitted to no case, but wasn't built blind to any. Growth counted, self-limited or not, at any temperature that the paper tried, unless one foreign solid stayed favoured. The figures are rev-vdW-DF2's. Its new cases are too few for a pass. Of 6 processes that grew the metal, it grew it in 3, but all of those are just old cases with one more dose. In 6 that grew an oxide or a nitride, it grew no metal, but nothing else either. For 7 precursors, its temperatures of decomposition were a mean 219 K from the published ones (42% of the absolute temperature; +162 K with its sign), or 120 K (23%; +40 K) if their carbon can become graphite, against 85 K for guessing their median. Many of the published ones are only upper bounds, and one is disputed. On the old cases, which are no test of the changes, it grew the metal in 19 of the 24 that did (RPBE in 4, and rev-vdW-DF2 in 2 if every adsorbate crowds every other), and wrongly in 3 of the 11 that didn't. It was off by 78 K (16%; +58 K) in 18 lowest reported temperatures of growth, against 47 K for guessing, and by 267 K (50%; +255 K) in 8 of decomposition, or 126 K (24%; +37 K) with graphite, against 86 K. Temperatures outside 50 to 650 °C count as those ends, and without graphite 9 of the 15 precursors didn't decompose below 650 °C. Most of the processes that grew the metal burn the ligands of Ru, Rh or Ir, and none confirms the model's growth from a chloride, or of a silicide or an aluminide. The model also missed our pass mark on published processes for Co, Cu, Ni, Pt, W and four nitrides, with no silicide or aluminide among them. They were listed beforehand, but the model was then changed after runs on closely related cycles, and a few weren't calculated. In rev-vdW-DF2 it grew the metal in 13 of 15 that did (7 if every adsorbate crowds every other, and 4 in RPBE), though two of those were only a Cu precursor's own decomposition. The count stayed at 13 until more of nitrogen's steps were added, which made it 14, but that came after these results had been seen, so the gain is no test. It grew the metal in just 2 of 12 more that had been set aside as poorer tests. It grew a conducting nitride in 2 of 10 that did, and only from 450 °C. Of 28 that gave an oxide, another nitride or nothing, it wrongly grew the conductor in 11 (4 with that crowding), and nothing in 14. With O₂ or O₃ as the only co-reactant, all 12 processes of Co, Cu, Ni and W really gave oxides, but it gave the metal in 7. It was off by a mean 122 K (23% of the absolute temperature; +89 K with its sign) in 11 lowest reported temperatures of growth, most of all on the nitrides, against 79 K for guessing their median. In 11 temperatures of decomposition, many only bounds and none on Cu or Ni, it was off by 264 K (51%; +264 K), or 135 K (26%; +84 K) with graphite, against 66 K. Those figures count as 650 °C the 2 that didn't grow below that, and the 7 that didn't decompose (1 with graphite)."], "members": [{"member": "Co(Me-amd)2", "note": "The precursor's carbon has no sink in the model's main runs, so any that stays shuts the face, and limits the growth by assumption. A lack of deposition by the precursor alone, or a window's upper end, is therefore no sign that it's stable. In the other limit, if its carbon can also become graphite with no barrier, which may be too easy, the precursor alone first goes on depositing at 250 °C in rev-vdW-DF2. Only bare C atoms and chains become graphite, so any other fragments can jam the face, and delay that by over 100 K. Each functional takes free Co(Me-amd)2 at its own lowest spin, with 1 unpaired electron in rev-vdW-DF2, but 3 in r²SCAN+rVV10. On the face they all began from rev-vdW-DF2's spin, so one that favours another may bind it too weakly, by up to several tenths of an eV. Near or below the simulated amounts of C*, DFT's layers rebuild the face or react, so their saturation is unsure, and a real face may go on reacting.", "rev-vdW-DF2": 0.0, "r²SCAN+rVV10": 0.0, "optB88-vdW": 0.0, "RPBE": 0.0}, {"member": "Co(acac)2", "note": "With no Hubbard U, rev-vdW-DF2 forms CoO from its elements with a static energy of -1.58 eV, 32% less in size than r²SCAN+rVV10's -2.33, so it may miss an oxide. The precursor's carbon has no sink in the model's main runs, so any that stays shuts the face, and limits the growth by assumption. A lack of deposition by the precursor alone, or a window's upper end, is therefore no sign that it's stable. In the other limit, if its carbon can also become graphite with no barrier, which may be too easy, the precursor alone first goes on depositing at 150 °C in rev-vdW-DF2. Only bare C atoms and chains become graphite, so any other fragments can jam the face, and delay that by over 100 K. Each functional takes free Co(acac)2 at its own lowest spin, with 1 unpaired electron in rev-vdW-DF2, but 3 in r²SCAN+rVV10. On the face they all began from rev-vdW-DF2's spin, so one that favours another may bind it too weakly, by up to several tenths of an eV. Near or below the simulated amounts of C*, DFT's layers rebuild the face or react, so their saturation is unsure, and a real face may go on reacting.", "rev-vdW-DF2": 0.0, "r²SCAN+rVV10": 0.0, "optB88-vdW": 0.0, "RPBE": 0.0}, {"member": "Co(acac)3", "note": "With no Hubbard U, rev-vdW-DF2 forms CoO from its elements with a static energy of -1.58 eV, 32% less in size than r²SCAN+rVV10's -2.33, so it may miss an oxide. As the precursor lands, a ligand already lets go of much of its hold on the metal, so its binding includes that, and its first barriers aren't those of the whole molecule. Whether a search finds such a form is partly chance, and can make similar precursors' binding differ by over 2 eV. The precursor's carbon has no sink in the model's main runs, so any that stays shuts the face, and limits the growth by assumption. A lack of deposition by the precursor alone, or a window's upper end, is therefore no sign that it's stable. In the other limit, if its carbon can also become graphite with no barrier, which may be too easy, the precursor alone first goes on depositing at 175 °C in rev-vdW-DF2. Only bare C atoms and chains become graphite, so any other fragments can jam the face, and delay that by over 100 K. Near or below the simulated amounts of C*, DFT's layers rebuild the face or react, so their saturation is unsure, and a real face may go on reacting.", "rev-vdW-DF2": 0.0, "r²SCAN+rVV10": 0.0, "optB88-vdW": 0.0, "RPBE": 0.0}, {"member": "Co(iPr-amd)2", "note": "As the precursor lands, a ligand already lets go of much of its hold on the metal, so its binding includes that, and its first barriers aren't those of the whole molecule. Whether a search finds such a form is partly chance, and can make similar precursors' binding differ by over 2 eV. The precursor's carbon has no sink in the model's main runs, so any that stays shuts the face, and limits the growth by assumption. A lack of deposition by the precursor alone, or a window's upper end, is therefore no sign that it's stable. In the other limit, if its carbon can also become graphite with no barrier, which may be too easy, the precursor alone first goes on depositing at 375 °C in rev-vdW-DF2. Only bare C atoms and chains become graphite, so any other fragments can jam the face, and delay that by over 100 K. Each functional takes free Co(iPr-amd)2 at its own lowest spin, with 1 unpaired electron in rev-vdW-DF2, but 3 in r²SCAN+rVV10 and 3 in RPBE. On the face they all began from rev-vdW-DF2's spin, so one that favours another may bind it too weakly, by up to several tenths of an eV. Near or below the simulated amounts of C*, DFT's layers rebuild the face or react, so their saturation is unsure, and a real face may go on reacting.", "rev-vdW-DF2": 0.0, "r²SCAN+rVV10": 0.0, "optB88-vdW": 0.0, "RPBE": 0.0}, {"member": "Co(tmeda)Cl2", "note": "The precursor's carbon has no sink in the model's main runs, so any that stays shuts the face, and limits the growth by assumption. A lack of deposition by the precursor alone, or a window's upper end, is therefore no sign that it's stable. In the other limit, if its carbon can also become graphite with no barrier, which may be too easy, the precursor alone still stops up to 650 °C in rev-vdW-DF2. Other residues, or fragments that don't reach bare C, can still shut the face, so that is no sign of stability either. Near or below the simulated amounts of C*, DFT's layers rebuild the face or react, so their saturation is unsure, and a real face may go on reacting.", "rev-vdW-DF2": 0.0, "r²SCAN+rVV10": 0.0, "optB88-vdW": 0.0, "RPBE": 0.0}, {"member": "CoCl2", "note": "For this halide the functionals may err downhill. rev-vdW-DF2's enthalpy of 1/2 [CoCl2]2(g) → Co(s) + Cl2(g) at 25 °C is 0.99 eV, 40% under ωB97M-V's 1.66 (which uses the metal's measured sublimation), and optB88-vdW's is near it. So their growth, above all by the precursor alone, may be false or begin too cold. In rev-vdW-DF2 CoCl2's dose is over 10,000 times its vapour pressure at 50 to 225 °C, so it would probably just condense there. The model doesn't let it, so any growth there may be false. At 125 °C in r²SCAN+rVV10 the cycles don't settle, but swing, and their mean is given. Such swings need the model's uniform layer, and may not be real. Near or below the simulated amounts of C*, DFT's layers rebuild the face or react, so their saturation is unsure, and a real face may go on reacting.", "rev-vdW-DF2": 0.0, "r²SCAN+rVV10": 0.0, "optB88-vdW": 0.0, "RPBE": 25.0}], "agreement": {"margin": 25.0, "all methods but RPBE": {"on_each_member's_sign": {"agree": 0, "disagree": 0, "too_close_to_tell": 6}, "on_each_pair's_order": {"agree": 0, "disagree": 0, "too_close_to_tell": 15}}, "all methods": {"on_each_member's_sign": {"agree": 0, "disagree": 0, "too_close_to_tell": 6}, "on_each_pair's_order": {"agree": 0, "disagree": 0, "too_close_to_tell": 15}}, "r²SCAN+rVV10 against rev-vdW-DF2": {"on_each_member's_sign": {"agree": 0, "disagree": 0, "too_close_to_tell": 6}, "on_each_pair's_order": {"agree": 0, "disagree": 0, "too_close_to_tell": 15}, "mean_difference": 0.0, "mean_absolute_difference_as_percent_of_the_mean_size": null, "mean_absolute_difference_in_changes_between_members_as_percent_of_their_mean_size": null}, "optB88-vdW against rev-vdW-DF2": {"on_each_member's_sign": {"agree": 0, "disagree": 0, "too_close_to_tell": 6}, "on_each_pair's_order": {"agree": 0, "disagree": 0, "too_close_to_tell": 15}, "mean_difference": 0.0, "mean_absolute_difference_as_percent_of_the_mean_size": null, "mean_absolute_difference_in_changes_between_members_as_percent_of_their_mean_size": null}, "RPBE against rev-vdW-DF2": {"on_each_member's_sign": {"agree": 0, "disagree": 0, "too_close_to_tell": 6}, "on_each_pair's_order": {"agree": 0, "disagree": 0, "too_close_to_tell": 15}, "mean_difference": 4.17, "mean_absolute_difference_as_percent_of_the_mean_size": null, "mean_absolute_difference_in_changes_between_members_as_percent_of_their_mean_size": null}}}]}